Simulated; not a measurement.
{"series": "Selective deposition: each precursor on a layer of PhCOOH [benzoic acid] on bare Ru(0001)", "what_changes": "the precursor", "about": "These values are gathered from the members' own records, and the series may have further members that aren't given here. A pair of members is compared in the methods that have both. The methods disagree on it if two put it in opposite orders, each by more than any stated margin, and it's otherwise too close to tell if one is within that margin. Signs are counted likewise. A percentage is null where the mean size is within the margin. Agreement between methods doesn't show that they're right.", "quantities": [{"quantity": "the whole precursor's adsorption energy on the full layer, in eV", "methods_and_checks": ["Plane-wave PAW DFT on slabs in the DFT code. Learned potentials proposed the structures, r²SCAN+rVV10 converged them, and any other method is a single point on those. Energies have no zero-point terms. Each member has the fastest of its searched reactions, by transition-state theory at 250 °C and 10 Pa, so the sort can change along the series. A product can fall back until its by-product leaves, or until a further step uses it up, which is assumed to take a second. An H atom that splits off an arriving molecule on a metal is assumed not to return. The layer is one packing in a small periodic cell, on an ideal slab, and a missing molecule repeats in every cell. A real layer has a range of gaps, and boundaries and dirt, and can spread aside to make room. A co-reactant can also change it, as by hydrolysing a silane's remaining ligands. So these numbers don't say whether a real film grows. No barrier in a layer has been checked against a measurement. Forty cases on layers were searched again, from another seed and with twice the effort. In r²SCAN+rVV10, 76 bound states moved by 0.06 eV on average (5% of the binding), and three were lower by 0.2 to 0.9 eV. 126 reactions' tops moved by 0.15 eV (13% of their mean distance from the gas's level): 12 were lower by 0.2 to 1.3 eV, and 14 higher by 0.2 to 1.0. So the fastest rate at 250 °C moved over a hundredfold on 17 of 75 faces. Both searches share their potentials and their rules for sites, and can miss the same path. These are calculated steps on ideal slabs, and no forecast of whether or where a film grows, even where the methods agree. A rule that we built on such steps called 22 of 50 published cases of selective deposition rightly (44%), where always saying “no selectivity” gets 25."], "members": [{"member": "Ru(EtCp)₂ [bis(ethylcyclopentadienyl)ruthenium]", "r²SCAN+rVV10": -0.96, "rev-vdW-DF2": -0.84, "optB88-vdW": -1.12}, {"member": "Ru(tmm)(CO)₃ [tricarbonyl(trimethylenemethane)ruthenium]", "r²SCAN+rVV10": -0.66, "rev-vdW-DF2": -0.53, "optB88-vdW": -0.73}], "agreement": {"margin": 0.1, "all methods": {"on_each_member's_sign": {"agree": 2, "disagree": 0}, "on_each_pair's_order": {"agree": 1, "disagree": 0}}, "rev-vdW-DF2 against r²SCAN+rVV10": {"on_each_member's_sign": {"agree": 2, "disagree": 0}, "on_each_pair's_order": {"agree": 1, "disagree": 0}, "mean_difference": 0.125, "mean_absolute_difference_as_percent_of_the_mean_size": 15.4, "mean_absolute_difference_in_changes_between_members_as_percent_of_their_mean_size": 3.3}, "optB88-vdW against r²SCAN+rVV10": {"on_each_member's_sign": {"agree": 2, "disagree": 0}, "on_each_pair's_order": {"agree": 1, "disagree": 0}, "mean_difference": -0.115, "mean_absolute_difference_as_percent_of_the_mean_size": 14.2, "mean_absolute_difference_in_changes_between_members_as_percent_of_their_mean_size": 30.0}}}, {"quantity": "the energy of the fastest reaction's top on the full layer, from the reactants, in eV", "methods_and_checks": ["Plane-wave PAW DFT on slabs in the DFT code. Learned potentials proposed the structures, r²SCAN+rVV10 converged them, and any other method is a single point on those. Energies have no zero-point terms. Each member has the fastest of its searched reactions, by transition-state theory at 250 °C and 10 Pa, so the sort can change along the series. A product can fall back until its by-product leaves, or until a further step uses it up, which is assumed to take a second. An H atom that splits off an arriving molecule on a metal is assumed not to return. The layer is one packing in a small periodic cell, on an ideal slab, and a missing molecule repeats in every cell. A real layer has a range of gaps, and boundaries and dirt, and can spread aside to make room. A co-reactant can also change it, as by hydrolysing a silane's remaining ligands. So these numbers don't say whether a real film grows. No barrier in a layer has been checked against a measurement. Forty cases on layers were searched again, from another seed and with twice the effort. In r²SCAN+rVV10, 76 bound states moved by 0.06 eV on average (5% of the binding), and three were lower by 0.2 to 0.9 eV. 126 reactions' tops moved by 0.15 eV (13% of their mean distance from the gas's level): 12 were lower by 0.2 to 1.3 eV, and 14 higher by 0.2 to 1.0. So the fastest rate at 250 °C moved over a hundredfold on 17 of 75 faces. Both searches share their potentials and their rules for sites, and can miss the same path. These are calculated steps on ideal slabs, and no forecast of whether or where a film grows, even where the methods agree. A rule that we built on such steps called 22 of 50 published cases of selective deposition rightly (44%), where always saying “no selectivity” gets 25."], "members": [{"member": "Ru(EtCp)₂ [bis(ethylcyclopentadienyl)ruthenium]", "note": "Ru(EtCp)₂ → C₁₄H₁₇Ru* + H*, by C–H scission. Somewhere on its path inhibitors have moved across the face, with no barrier calculated for that.", "r²SCAN+rVV10": 0.73, "rev-vdW-DF2": 0.94, "optB88-vdW": 0.75}, {"member": "Ru(tmm)(CO)₃ [tricarbonyl(trimethylenemethane)ruthenium]", "note": "[C₇H₅O₂]* + Ru(tmm)(CO)₃ → [C₇H₅O₂]Ru(tmm)(CO)₂* + CO, where the inhibitor's group is in square brackets.", "r²SCAN+rVV10": 1.21, "rev-vdW-DF2": 1.32, "optB88-vdW": 1.02}], "agreement": {"margin": 0.1, "all methods": {"on_each_member's_sign": {"agree": 2, "disagree": 0}, "on_each_pair's_order": {"agree": 1, "disagree": 0}}, "rev-vdW-DF2 against r²SCAN+rVV10": {"on_each_member's_sign": {"agree": 2, "disagree": 0}, "on_each_pair's_order": {"agree": 1, "disagree": 0}, "mean_difference": 0.16, "mean_absolute_difference_as_percent_of_the_mean_size": 16.5, "mean_absolute_difference_in_changes_between_members_as_percent_of_their_mean_size": 20.8}, "optB88-vdW against r²SCAN+rVV10": {"on_each_member's_sign": {"agree": 2, "disagree": 0}, "on_each_pair's_order": {"agree": 1, "disagree": 0}, "mean_difference": -0.085, "mean_absolute_difference_as_percent_of_the_mean_size": 10.8, "mean_absolute_difference_in_changes_between_members_as_percent_of_their_mean_size": 43.7}}}, {"quantity": "the whole precursor's adsorption energy on the layer with one molecule missing, in eV", "methods_and_checks": ["Plane-wave PAW DFT on slabs in the DFT code. Learned potentials proposed the structures, r²SCAN+rVV10 converged them, and any other method is a single point on those. Energies have no zero-point terms. Each member has the fastest of its searched reactions, by transition-state theory at 250 °C and 10 Pa, so the sort can change along the series. A product can fall back until its by-product leaves, or until a further step uses it up, which is assumed to take a second. An H atom that splits off an arriving molecule on a metal is assumed not to return. The layer is one packing in a small periodic cell, on an ideal slab, and a missing molecule repeats in every cell. A real layer has a range of gaps, and boundaries and dirt, and can spread aside to make room. A co-reactant can also change it, as by hydrolysing a silane's remaining ligands. So these numbers don't say whether a real film grows. No barrier in a layer has been checked against a measurement. Forty cases on layers were searched again, from another seed and with twice the effort. In r²SCAN+rVV10, 76 bound states moved by 0.06 eV on average (5% of the binding), and three were lower by 0.2 to 0.9 eV. 126 reactions' tops moved by 0.15 eV (13% of their mean distance from the gas's level): 12 were lower by 0.2 to 1.3 eV, and 14 higher by 0.2 to 1.0. So the fastest rate at 250 °C moved over a hundredfold on 17 of 75 faces. Both searches share their potentials and their rules for sites, and can miss the same path. These are calculated steps on ideal slabs, and no forecast of whether or where a film grows, even where the methods agree. A rule that we built on such steps called 22 of 50 published cases of selective deposition rightly (44%), where always saying “no selectivity” gets 25."], "members": [{"member": "Ru(EtCp)₂ [bis(ethylcyclopentadienyl)ruthenium]", "r²SCAN+rVV10": -2.53, "rev-vdW-DF2": -2.13, "optB88-vdW": -2.17}, {"member": "Ru(tmm)(CO)₃ [tricarbonyl(trimethylenemethane)ruthenium]", "r²SCAN+rVV10": -4.01, "rev-vdW-DF2": -3.36, "optB88-vdW": -3.2}], "agreement": {"margin": 0.1, "all methods": {"on_each_member's_sign": {"agree": 2, "disagree": 0}, "on_each_pair's_order": {"agree": 1, "disagree": 0}}, "rev-vdW-DF2 against r²SCAN+rVV10": {"on_each_member's_sign": {"agree": 2, "disagree": 0}, "on_each_pair's_order": {"agree": 1, "disagree": 0}, "mean_difference": 0.525, "mean_absolute_difference_as_percent_of_the_mean_size": 16.1, "mean_absolute_difference_in_changes_between_members_as_percent_of_their_mean_size": 16.9}, "optB88-vdW against r²SCAN+rVV10": {"on_each_member's_sign": {"agree": 2, "disagree": 0}, "on_each_pair's_order": {"agree": 1, "disagree": 0}, "mean_difference": 0.585, "mean_absolute_difference_as_percent_of_the_mean_size": 17.9, "mean_absolute_difference_in_changes_between_members_as_percent_of_their_mean_size": 30.4}}}, {"quantity": "the energy of the fastest reaction's top on the layer with one molecule missing, from the reactants, in eV", "methods_and_checks": ["Plane-wave PAW DFT on slabs in the DFT code. Learned potentials proposed the structures, r²SCAN+rVV10 converged them, and any other method is a single point on those. Energies have no zero-point terms. Each member has the fastest of its searched reactions, by transition-state theory at 250 °C and 10 Pa, so the sort can change along the series. A product can fall back until its by-product leaves, or until a further step uses it up, which is assumed to take a second. An H atom that splits off an arriving molecule on a metal is assumed not to return. The layer is one packing in a small periodic cell, on an ideal slab, and a missing molecule repeats in every cell. A real layer has a range of gaps, and boundaries and dirt, and can spread aside to make room. A co-reactant can also change it, as by hydrolysing a silane's remaining ligands. So these numbers don't say whether a real film grows. No barrier in a layer has been checked against a measurement. Forty cases on layers were searched again, from another seed and with twice the effort. In r²SCAN+rVV10, 76 bound states moved by 0.06 eV on average (5% of the binding), and three were lower by 0.2 to 0.9 eV. 126 reactions' tops moved by 0.15 eV (13% of their mean distance from the gas's level): 12 were lower by 0.2 to 1.3 eV, and 14 higher by 0.2 to 1.0. So the fastest rate at 250 °C moved over a hundredfold on 17 of 75 faces. Both searches share their potentials and their rules for sites, and can miss the same path. These are calculated steps on ideal slabs, and no forecast of whether or where a film grows, even where the methods agree. A rule that we built on such steps called 22 of 50 published cases of selective deposition rightly (44%), where always saying “no selectivity” gets 25."], "members": [{"member": "Ru(EtCp)₂ [bis(ethylcyclopentadienyl)ruthenium]", "note": "Ru(EtCp)₂ → C₁₄H₁₇Ru* + H*, by C–H scission. Somewhere on its path inhibitors have moved across the face, with no barrier calculated for that.", "r²SCAN+rVV10": -1.59, "rev-vdW-DF2": -1.13, "optB88-vdW": -1.07}, {"member": "Ru(tmm)(CO)₃ [tricarbonyl(trimethylenemethane)ruthenium]", "note": "Ru(tmm)(CO)₃ → Ru(tmm)(CO)₂* + CO*. Its top is a constrained structure, and no saddle.", "r²SCAN+rVV10": -3.8, "rev-vdW-DF2": -3.24, "optB88-vdW": -3.13}], "agreement": {"margin": 0.1, "all methods": {"on_each_member's_sign": {"agree": 2, "disagree": 0}, "on_each_pair's_order": {"agree": 1, "disagree": 0}}, "rev-vdW-DF2 against r²SCAN+rVV10": {"on_each_member's_sign": {"agree": 2, "disagree": 0}, "on_each_pair's_order": {"agree": 1, "disagree": 0}, "mean_difference": 0.51, "mean_absolute_difference_as_percent_of_the_mean_size": 18.9, "mean_absolute_difference_in_changes_between_members_as_percent_of_their_mean_size": 4.5}, "optB88-vdW against r²SCAN+rVV10": {"on_each_member's_sign": {"agree": 2, "disagree": 0}, "on_each_pair's_order": {"agree": 1, "disagree": 0}, "mean_difference": 0.595, "mean_absolute_difference_as_percent_of_the_mean_size": 22.1, "mean_absolute_difference_in_changes_between_members_as_percent_of_their_mean_size": 6.8}}}]}